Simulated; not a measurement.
{"subject": "Diffusion of Cl in place of Si, with one Si vacancy, along the coincidence interface of tetragonal WSi2(110) with Ti-terminated TiN(111)", "series": ["Vacancies, alone or with a guest, diffusing along the coincidence interface of tetragonal WSi2(110) with Ti-terminated TiN(111), in which the moving element changes", "Diffusion of Cl in place of Si, with one Si vacancy, along interfaces of WSi2 (C11b), in which the liner or cap changes"], "method": "Plane-wave PAW r²SCAN, at a cutoff of 510 eV, with no spin–orbit coupling, zero-point energy, tunnelling or entropy. The periodic cell has 135 sites and one defect, 9.0 Å from its images. Its size is fixed, as are the atoms at its second interface, 13.6 Å away through the WSi2 and 9.6 Å on the other side. The perfect crystal's cell has 81 sites, and meshes that are about as dense. The perfect crystal's lowest form was also relaxed in r²SCAN in a cell of 432 sites. That changes its lowest energy by -0.59 eV in r²SCAN, -0.48 eV in PBEsol and -0.49 eV in RPBE, and the segregation energies count from there. The perfect crystal's barriers are still the smaller cell's. A learned potential proposed the defect's forms and the hops between them, some of several atoms at once, from 4.5 Å into the WSi2, where heights are negative, to 1.0 Å beyond the interface. The guest wasn't tried on the sites of the TiN or inside that, where it may lie lower. An optimiser of ours then relaxed on r²SCAN's forces the forms that might be lowest, and the forms and saddles of the lowest routes, aiming at 0.03 eV/Å, on 6 k-points and with a Gaussian smearing of 0.25 eV. Those runs had no spin. For some lesser hop it found only a path that stays under the route's top, and no saddle. Hops in which atoms pass from site to site in a ring round the cell, or that take an antisite about half its width from the rest of the defect, were left out. Each relaxed hop was traced from end to end, in steps that move no atom by more than about 1 Å, so a short one may have no points but its ends and its top. No frequencies were calculated. Each energy is a single point on 35 k-points, with a search for lower electronic states, extrapolated from a smearing of 0.15 eV. There the program solves a few k-points and interpolates to the rest, and the search's trials take a coarser mesh. The other methods are such single points on r²SCAN's deciding structures, on 35 k-points, scaled to their own volume of WSi2: PBEsol (480 eV, lengths × 0.9988) and RPBE (480 eV, lengths × 1.011). Lengths, charges and moments are r²SCAN's. A route is a chain of hops that carries Cl on without end, at least partly along the named direction, and its migration barrier is its highest point over that defect's lowest form. A guest and its vacancy or extra atom travel together, within about half the cell's width, so routes on which they part are left out. Of the host's atoms only Si was sent from site to site, so forms and routes with antisites weren't sought, though any that turned up count. They could raise or lower the barrier. Each migration barrier counts from the lowest state in its own cell, so where the interface binds the mover it can have a higher one than the crystal and still carry more.", "known_errors": "In random cases without a gap, a second search, twice as hard and on another potential, changed the easiest direction's value by 0.03 eV on average (2% of the mean value), and by over 0.1 eV in 4 of 32, and the other direction's by 0.02 eV on average (1% of the mean value), and by over 0.1 eV in 3 of 32. In tests, mostly of metals' grain boundaries, a new search in a cell of about twice the area changed the easiest direction's value by 0.15 eV on average (8% of the mean value), and by over 0.1 eV in 7 of 12, and the other direction's by 0.13 eV on average (6% of the mean value), and by over 0.1 eV in 3 of 11. One ordered boundary or interface at 0 K isn't a real one, which is more disordered and has many routes. In MoSi2 and WSi2 a defect's energy can converge slowly with the cell's size. So a weak binding's sign may differ at a lower coverage. ", "lab_check": "This sort missed its lab check, of activation energies along wires' interfaces. Differences between liners or caps were off by 0.39 eV, or 128% of their measured size. Real liners and caps are often amorphous, and ours are crystals.", "clean_interface": {"method": "r²SCAN", "surface_cells_of_wire_and_partner": [4, 9], "angle_between_their_shortest_lattice_vectors_deg": 0.2, "wire_strain_percent": 0, "partner_principal_strains_percent": [1.2, 0.4], "wire_thickness_A": 13.6, "partner_thickness_A": 9.6, "wire_atoms_in_a_full_layer": 12, "wire_atoms_added_at_the_interface": 0, "wires_outer_layers": [{"atoms": 12, "spacing_from_the_partners_first_layer_A": 2.34}], "pairs_across_the_interface": {"Si-N": {"shortest_A": 3.49}, "Si-Ti": {"shortest_A": 2.46, "within_3.25_A": {"pairs_per_nm2": 19.7, "mean_A": 2.66}}, "W-N": {"shortest_A": 3.62}, "W-Ti": {"shortest_A": 2.55, "within_3.86_A": {"pairs_per_nm2": 26.8, "mean_A": 3.32}}}, "work_of_separation_J_m2": 4.49, "work_of_parting_one_layer_within_the_wire_J_m2": 4.3, "found_by": "learned potentials' searches over translations and the number of the wire's formula units, with the lowest forms relaxed in r²SCAN. The orientation and termination were chosen, and the interface was kept sharp."}, "in_the_perfect_crystal": [{"defect": "Cl in place of Si, with one Si vacancy", "searched": {"PET-MAD": {"starts": 42, "forms": 11, "paths": 21}, "r²SCAN": {"forms": 3, "paths": 2}}, "forms": [{"form": "A", "Cl": {"neighbours_A": {"W": [2.42, 2.42, 2.42, 2.42]}, "next_atom_beyond_those_A": 3.1, "Voronoi_volume_A3": 17.0, "from_the_nearest_Si_site_A": 0.85, "Bader_charge_e": -0.74}, "emptiest_Si_site_before_it_was_emptied": {"neighbours_A": {"Si": [2.58, 2.63, 2.63, 2.63, 2.63, 3.21, 3.21, 3.21, 3.21], "W": [2.61, 2.61, 2.61, 2.61, 2.61]}, "next_atom_beyond_those_A": 4.12, "Voronoi_volume_A3": 13.4}, "nearest_atom_to_that_site_now_A": 1.73, "Cl_to_that_A": 1.73, "over_the_lowest_form_eV": {"r²SCAN": 0.0}}, {"form": "B", "Cl": {"neighbours_A": {"W": [2.43, 2.45, 2.57, 2.98], "Si": [2.52, 2.74, 2.87, 2.88, 2.93]}, "next_atom_beyond_those_A": 3.06, "Voronoi_volume_A3": 16.1, "from_the_nearest_Si_site_A": 0.5, "Bader_charge_e": -0.71}, "emptiest_Si_site_before_it_was_emptied": {"neighbours_A": {"Si": [2.58, 2.63, 2.63, 2.63, 2.63, 3.21, 3.21, 3.21, 3.21], "W": [2.61, 2.61, 2.61, 2.61, 2.61]}, "next_atom_beyond_those_A": 4.12, "Voronoi_volume_A3": 13.4}, "nearest_atom_to_that_site_now_A": 2.16, "Cl_to_that_A": 2.16, "over_the_lowest_form_eV": {"r²SCAN": 0.22}}, {"form": "C", "Cl": {"neighbours_A": {"W": [2.48, 2.48, 2.54, 2.9, 2.9], "Si": [2.56, 2.56, 2.73, 2.84, 2.84]}, "next_atom_beyond_those_A": 3.22, "Voronoi_volume_A3": 14.5, "from_the_nearest_Si_site_A": 0.3, "Bader_charge_e": -0.75}, "emptiest_Si_site_before_it_was_emptied": {"neighbours_A": {"Si": [2.58, 2.63, 2.63, 2.63, 2.63, 3.21, 3.21, 3.21, 3.21], "W": [2.61, 2.61, 2.61, 2.61, 2.61]}, "next_atom_beyond_those_A": 4.12, "Voronoi_volume_A3": 13.4}, "nearest_atom_to_that_site_now_A": 2.44, "Cl_to_that_A": 2.92, "over_the_lowest_form_eV": {"r²SCAN": 1.06}}], "main_hops": [{"hop": 1, "between_forms": ["B", "B"], "atoms_that_move_A": [["Cl", 1.72]], "Cl_at_the_top": {"neighbours_A": {"W": [2.32, 2.32], "Si": [2.69, 2.69, 2.7, 2.7]}, "next_atom_beyond_those_A": 3.27, "Voronoi_volume_A3": 17.2, "Bader_charge_e": -0.73}, "top_over_its_two_ends_eV": {"r²SCAN": [0.71, 0.71]}, "top_over_the_lowest_form_eV": {"r²SCAN": 0.93}}, {"hop": 2, "between_forms": ["B", "C"], "atoms_that_move_A": [["Si", 2.53]], "Si_at_the_top": {"neighbours_A": {"Si": [2.32, 2.45], "W": [2.38, 2.47, 2.58], "Cl": [2.65]}, "next_atom_beyond_those_A": 2.99, "Voronoi_volume_A3": 15.8, "Bader_charge_e": 0.07}, "top_over_its_two_ends_eV": {"r²SCAN": [1.34, 0.51]}, "top_over_the_lowest_form_eV": {"r²SCAN": 1.57}}], "lowest_route_in_any_direction": {"hops_in_a_repeat": 10, "repeat_A": 4.54, "highest_hop": 2, "migration_barrier_eV": {"r²SCAN": 1.57, "PBEsol": 1.37, "RPBE": 1.36}}}], "at_the_interface": [{"defect": "Cl in place of Si, with one Si vacancy", "searched": {"PET-MAD": {"starts": 178, "forms": 117, "paths": 181}, "r²SCAN": {"forms": 9, "paths": 6, "further_tops_looked_at": 11}}, "forms": [{"form": "A", "Cl": {"height_A": -0.52, "neighbours_A": {"Ti": [2.37, 2.49, 2.49], "W": [2.44, 2.45]}, "next_atom_beyond_those_A": 3.13, "Voronoi_volume_A3": 16.7, "from_the_nearest_Si_site_A": 1.07, "Bader_charge_e": -0.9}, "emptiest_Si_site_before_it_was_emptied": {"height_A": -1.39, "neighbours_A": {"Ti": [2.46], "W": [2.46, 2.59, 2.64, 2.64], "Si": [2.47, 2.56, 2.56, 2.58, 3.05, 3.05]}, "next_atom_beyond_those_A": 3.96, "Voronoi_volume_A3": 13.0}, "nearest_atom_to_that_site_now_A": 1.84, "Cl_to_that_A": 1.84, "over_the_lowest_form_eV": {"r²SCAN": 0.0}}, {"form": "B", "Cl": {"height_A": -1.46, "neighbours_A": {"W": [2.42, 2.51, 2.51, 2.9], "Si": [2.52, 2.77, 2.81, 2.96, 3.07], "Ti": [3.03, 3.08]}, "next_atom_beyond_those_A": 3.58, "Voronoi_volume_A3": 16.3, "from_the_nearest_Si_site_A": 0.4, "Bader_charge_e": -0.76}, "emptiest_Si_site_before_it_was_emptied": {"height_A": -3.43, "neighbours_A": {"W": [2.57, 2.6, 2.61, 2.63, 2.63], "Si": [2.6, 2.62, 2.63, 2.63, 2.68, 3.06, 3.22, 3.23, 3.27]}, "next_atom_beyond_those_A": 4.02, "Voronoi_volume_A3": 13.5}, "nearest_atom_to_that_site_now_A": 2.3, "Cl_to_that_A": 2.3, "over_the_lowest_form_eV": {"r²SCAN": 3.05}}, {"form": "C", "Cl": {"height_A": -0.85, "neighbours_A": {"Ti": [2.5, 2.53], "W": [2.58, 2.6, 2.62, 3.03], "Si": [2.74, 2.74, 2.75, 2.94]}, "next_atom_beyond_those_A": 3.24, "Voronoi_volume_A3": 14.8, "from_the_nearest_Si_site_A": 0.25, "Bader_charge_e": -0.84}, "emptiest_Si_site_before_it_was_emptied": {"height_A": -3.38, "neighbours_A": {"W": [2.57, 2.59, 2.61, 2.61, 2.66], "Si": [2.58, 2.62, 2.62, 2.67, 2.69, 3.24, 3.24, 3.25, 3.25]}, "next_atom_beyond_those_A": 4.08, "Voronoi_volume_A3": 13.6}, "nearest_atom_to_that_site_now_A": 2.45, "Cl_to_that_A": 3.43, "over_the_lowest_form_eV": {"r²SCAN": 3.46}}, {"form": "D", "Cl": {"height_A": -0.12, "neighbours_A": {"Ti": [2.28, 2.29, 2.32], "W": [2.33]}, "next_atom_beyond_those_A": 2.64, "Voronoi_volume_A3": 13.6, "from_the_nearest_Si_site_A": 1.31, "Bader_charge_e": -0.94}, "emptiest_Si_site_before_it_was_emptied": {"height_A": -1.37, "neighbours_A": {"Ti": [2.47], "Si": [2.48, 2.6, 2.6, 2.6, 3.06, 3.06], "W": [2.48, 2.57, 2.62, 2.62]}, "next_atom_beyond_those_A": 3.95, "Voronoi_volume_A3": 13.2}, "nearest_atom_to_that_site_now_A": 1.78, "Cl_to_that_A": 3.68, "host_atoms_well_off_their_sites": 1, "over_the_lowest_form_eV": {"r²SCAN": 3.87}}], "main_hops": [{"hop": 1, "between_forms": ["D", "B"], "atoms_that_move_A": [["Si", 1.85], ["Cl", 1.69]], "Cl_at_the_top": {"height_A": -0.15, "neighbours_A": {"Ti": [2.28, 2.3, 2.34], "W": [2.32]}, "next_atom_beyond_those_A": 2.63, "Voronoi_volume_A3": 13.9, "Bader_charge_e": -0.93}, "top_over_its_two_ends_eV": {"r²SCAN": [0.1, 0.93]}, "top_over_the_lowest_form_eV": {"r²SCAN": 3.98}}, {"hop": 2, "between_forms": ["one that isn't listed", "one that isn't listed"], "atoms_that_move_A": [["Si", 2.44]], "Si_at_the_top": {"height_A": -3.62, "neighbours_A": {"W": [2.37, 2.39], "Si": [2.46, 2.54]}, "next_atom_beyond_those_A": 2.9, "Voronoi_volume_A3": 17.2, "Bader_charge_e": 0.08}, "top_over_the_lowest_form_eV": {"r²SCAN": 4.05}}, {"hop": 3, "between_forms": ["B", "C"], "atoms_that_move_A": [["Si", 2.55]], "Si_at_the_top": {"height_A": -3.42, "neighbours_A": {"W": [2.37, 2.39], "Si": [2.56, 2.68, 2.76], "Cl": [2.95]}, "next_atom_beyond_those_A": 3.03, "Voronoi_volume_A3": 17.2, "Bader_charge_e": 0.1}, "top_over_its_two_ends_eV": {"r²SCAN": [1.09, 0.68]}, "top_over_the_lowest_form_eV": {"r²SCAN": 4.14}}], "lowest_route_along_[-111]": {"hops_in_a_repeat": 14, "repeat_A": {"[-111]": 4.57, "the normal to [-111]": 7.85}, "highest_hop": 3, "migration_barrier_eV": {"r²SCAN": 4.14, "PBEsol": 3.73, "RPBE": 3.64}}, "lowest_route_along_the_normal_to_[-111]": {"hops_in_a_repeat": 14, "repeat_A": {"[-111]": 4.57, "the normal to [-111]": 7.85}, "highest_hop": 3, "migration_barrier_eV": {"r²SCAN": 4.14, "PBEsol": 3.73, "RPBE": 3.64}}}], "result": {"in the perfect crystal": {"migration_barrier_eV": {"r²SCAN": 1.57, "PBEsol": 1.37, "RPBE": 1.36}}, "along [-111]": {"migration_barrier_eV": {"r²SCAN": 4.14, "PBEsol": 3.73, "RPBE": 3.64}}, "along the normal to [-111]": {"migration_barrier_eV": {"r²SCAN": 4.14, "PBEsol": 3.73, "RPBE": 3.64}}, "segregation_energy_eV_negative_if_bound": {"r²SCAN": -2.47, "PBEsol": -2.3, "RPBE": -2.21}, "easiest_top_over_the_lowest_state_in_the_perfect_crystal_eV": {"r²SCAN": 1.67, "PBEsol": 1.42, "RPBE": 1.43}, "easiest_direction_less_the_perfect_crystal_eV": {"r²SCAN": 2.58, "PBEsol": 2.36, "RPBE": 2.28}, "agreement": "The methods agree on the sign. In r²SCAN, PBEsol and RPBE the migration barrier is higher along the interface. They span 0.30 eV, or 12% of the largest.", "with_the_segregation_energy_counted": {"about": "That difference plus the segregation energy is the change in the activation energy of the flux that this defect carries, while it's dilute and in equilibrium with the perfect crystal. A strongly bound one soon fills its sites, and then gains less. Another defect may carry more.", "easiest_direction_less_the_perfect_crystal_eV": {"r²SCAN": 0.11, "PBEsol": 0.06, "RPBE": 0.07}, "agreement": "The methods agree on the sign. In r²SCAN, PBEsol and RPBE that flux has a higher activation energy along the interface. They span 0.05 eV, or 45% of the largest."}, "log10_rates": {"about": "The common logarithm of (kT/h) exp(−E/kT), per second, with that migration barrier as E. The prefactor is assumed, and entropies and correlation are left out, so it may be off by a few powers of ten. It's for a defect that is already there.", "at_100_C": {"easiest direction": {"r²SCAN": -43.0, "PBEsol": -37.5, "RPBE": -36.3, "spread": 6.7}, "perfect crystal": {"r²SCAN": -8.3, "PBEsol": -5.6, "RPBE": -5.5, "spread": 2.8}}, "at_400_C": {"easiest direction": {"r²SCAN": -17.8, "PBEsol": -14.8, "RPBE": -14.1, "spread": 3.7}, "perfect crystal": {"r²SCAN": 1.4, "PBEsol": 2.9, "RPBE": 3.0, "spread": 1.6}}}}, "structures": {"of": "Cl in place of Si, with one Si vacancy, at the interface, relaxed in r²SCAN", "cell_A": [[9.0291, 0.0, 0.0], [4.4596, 7.8509, 0.0], [1.1133, 0.648, 23.2139]], "interface_at_z_A": 11.61, "symbols": "W W W W N N N N N N N N N Ti Ti Ti Ti Ti Ti Ti Ti Ti Si Si Si Si Si Si Si Si W W W W W W W W W W W W W W W W W W W W Ti Ti Ti Ti Ti Ti Ti Ti Ti N N N N N N N N N Ti Ti Ti Ti Ti Ti Ti Ti Ti N N N N N N N N N Ti Ti Ti Ti Ti Ti Ti Ti Ti Si Si Si Si Si Si Si Si Si Si Si Si Si Si Si Si Si Si Si Si Si Si Si Si Si Si Si Si Si Si Si Si Si Si Si Si Si Si Cl", "lowest_form_A": [[2.15, 1.26, 22.36], [6.65, 1.26, 22.34], [4.37, 5.17, 22.34], [8.89, 5.18, 22.28], [10.4, 6.06, 18.76], [7.42, 0.82, 18.83], [8.9, 3.42, 18.77], [4.37, 6.05, 18.83], [1.39, 0.82, 18.82], [2.88, 3.44, 18.83], [7.36, 6.06, 18.77], [4.41, 0.82, 18.83], [5.9, 3.44, 18.82], [8.89, 5.18, 19.73], [10.36, 7.77, 19.97], [7.42, 2.59, 19.98], [11.87, 5.18, 19.97], [13.38, 7.79, 20.06], [10.4, 2.57, 19.94], [5.91, 5.18, 19.98], [7.37, 7.78, 19.94], [4.42, 2.57, 20.03], [4.37, 2.55, 22.5], [11.16, 3.83, 22.22], [8.94, 2.5, 22.19], [6.61, 3.85, 22.22], [6.58, 6.55, 22.19], [13.4, 7.81, 22.52], [11.2, 6.52, 22.19], [8.84, 7.82, 22.22], [6.61, 6.5, 1.34], [11.11, 6.5, 1.37], [4.4, 2.59, 1.38], [8.9, 2.58, 1.34], [7.74, 4.55, 3.62], [3.22, 4.56, 3.62], [5.51, 0.63, 3.62], [0.99, 0.63, 3.64], [8.85, 2.61, 5.89], [4.35, 2.61, 5.89], [11.1, 6.53, 5.89], [6.58, 6.52, 5.89], [0.98, 0.67, 8.13], [5.44, 0.65, 8.12], [3.19, 4.58, 8.17], [7.68, 4.57, 8.13], [6.65, 6.49, 10.42], [11.0, 6.51, 10.36], [4.21, 2.71, 10.46], [8.85, 2.7, 10.38], [4.44, 2.54, 12.99], [5.88, 5.18, 12.74], [7.39, 7.82, 12.74], [7.42, 2.6, 12.76], [8.93, 5.15, 12.69], [10.39, 7.77, 12.8], [10.48, 2.56, 12.73], [11.94, 5.14, 12.77], [13.52, 7.73, 12.67], [5.97, 1.66, 13.94], [7.42, 4.31, 13.88], [8.9, 6.91, 13.88], [8.95, 1.66, 13.88], [10.43, 4.3, 13.9], [11.94, 6.92, 13.89], [2.91, 1.68, 13.97], [4.42, 4.31, 13.96], [5.92, 6.9, 13.92], [4.43, 0.79, 15.16], [5.94, 3.44, 15.16], [7.42, 6.04, 15.05], [7.45, 0.81, 15.12], [8.94, 3.44, 15.06], [10.41, 6.03, 15.07], [1.43, 0.82, 15.12], [2.88, 3.43, 15.14], [4.39, 6.04, 15.13], [10.42, 7.79, 16.36], [7.43, 2.54, 16.36], [8.91, 5.17, 16.32], [13.41, 7.79, 16.36], [10.42, 2.54, 16.36], [11.93, 5.19, 16.36], [7.37, 7.79, 16.36], [4.41, 2.56, 16.4], [5.89, 5.18, 16.36], [8.89, 6.94, 17.56], [5.91, 1.69, 17.66], [7.38, 4.29, 17.57], [11.89, 6.92, 17.61], [8.93, 1.69, 17.6], [10.43, 4.3, 17.56], [5.88, 6.92, 17.6], [2.91, 1.69, 17.64], [4.39, 4.3, 17.66], [8.86, 7.81, 1.34], [2.12, 1.26, 1.4], [13.39, 7.82, 1.41], [6.65, 1.27, 1.34], [6.64, 3.89, 1.3], [4.37, 5.19, 1.34], [11.14, 3.89, 1.34], [8.87, 5.19, 1.3], [9.99, 5.86, 3.64], [7.71, 7.16, 3.63], [5.48, 5.86, 3.63], [12.22, 7.17, 3.64], [7.76, 1.95, 3.63], [5.48, 3.24, 3.64], [3.25, 1.94, 3.65], [9.99, 3.24, 3.62], [11.13, 3.92, 5.91], [8.83, 5.21, 5.89], [6.59, 3.91, 5.9], [4.33, 5.22, 5.93], [13.34, 7.84, 5.92], [6.6, 1.3, 5.91], [8.83, 7.85, 5.92], [2.09, 1.29, 5.94], [3.2, 1.96, 8.24], [9.97, 3.27, 8.17], [7.72, 1.94, 8.2], [5.46, 3.24, 8.26], [5.42, 5.93, 8.24], [12.21, 7.22, 8.23], [9.97, 5.89, 8.12], [7.68, 7.2, 8.19], [8.88, 7.95, 10.48], [15.4, 9.03, 10.51], [6.56, 3.88, 10.47], [4.3, 5.42, 10.5], [11.05, 3.98, 10.48], [8.82, 5.27, 10.21], [7.53, 0.76, 11.09]], "top_of_the_easiest_route_A": [[2.15, 1.26, 22.36], [6.65, 1.26, 22.34], [4.37, 5.17, 22.34], [8.89, 5.18, 22.28], [10.4, 6.06, 18.76], [7.42, 0.82, 18.83], [8.9, 3.42, 18.77], [4.37, 6.05, 18.83], [1.39, 0.82, 18.82], [2.88, 3.44, 18.83], [7.36, 6.06, 18.77], [4.41, 0.82, 18.83], [5.9, 3.44, 18.82], [8.89, 5.18, 19.73], [10.36, 7.77, 19.97], [7.42, 2.59, 19.98], [11.87, 5.18, 19.97], [13.38, 7.79, 20.06], [10.4, 2.57, 19.94], [5.91, 5.18, 19.98], [7.37, 7.78, 19.94], [4.42, 2.57, 20.03], [4.37, 2.55, 22.5], [11.16, 3.83, 22.22], [8.94, 2.5, 22.19], [6.61, 3.85, 22.22], [6.58, 6.55, 22.19], [13.4, 7.81, 22.52], [11.2, 6.52, 22.19], [8.84, 7.82, 22.22], [6.64, 6.5, 1.33], [11.13, 6.49, 1.37], [4.42, 2.58, 1.36], [8.92, 2.58, 1.33], [7.78, 4.54, 3.6], [3.26, 4.54, 3.61], [5.55, 0.61, 3.6], [1.04, 0.62, 3.62], [8.94, 2.59, 5.86], [4.43, 2.59, 5.84], [11.15, 6.49, 5.86], [6.63, 6.5, 5.85], [0.97, 0.63, 8.13], [5.69, 0.63, 8.08], [3.27, 4.62, 8.19], [7.75, 4.48, 8.15], [6.65, 6.48, 10.42], [11.1, 6.49, 10.38], [4.4, 2.56, 10.45], [8.91, 2.55, 10.4], [4.39, 2.56, 13.0], [5.87, 5.16, 12.72], [7.36, 7.8, 12.79], [7.37, 2.56, 12.74], [8.87, 5.11, 12.71], [10.38, 7.81, 12.81], [10.43, 2.55, 12.77], [11.91, 5.17, 12.77], [13.39, 7.81, 12.69], [5.92, 1.68, 13.97], [7.38, 4.29, 13.9], [8.87, 6.9, 13.91], [8.91, 1.68, 13.91], [10.4, 4.29, 13.9], [11.89, 6.92, 13.91], [2.87, 1.68, 13.98], [4.38, 4.32, 13.95], [5.86, 6.92, 13.91], [4.39, 0.8, 15.16], [5.91, 3.44, 15.15], [7.38, 6.03, 15.08], [7.4, 0.81, 15.12], [8.9, 3.42, 15.08], [10.38, 6.03, 15.09], [1.4, 0.81, 15.12], [2.85, 3.44, 15.16], [4.36, 6.04, 15.12], [10.39, 7.79, 16.37], [7.41, 2.54, 16.37], [8.88, 5.17, 16.33], [13.38, 7.79, 16.37], [10.4, 2.54, 16.37], [11.91, 5.19, 16.36], [7.35, 7.79, 16.37], [4.4, 2.56, 16.4], [5.87, 5.19, 16.36], [8.88, 6.94, 17.57], [5.9, 1.69, 17.66], [7.37, 4.3, 17.57], [11.88, 6.92, 17.61], [8.92, 1.69, 17.61], [10.42, 4.3, 17.57], [5.87, 6.92, 17.61], [2.9, 1.7, 17.65], [4.38, 4.3, 17.66], [8.88, 7.8, 1.34], [2.14, 1.26, 1.4], [13.42, 7.82, 1.41], [6.67, 1.27, 1.34], [6.66, 3.89, 1.3], [4.39, 5.19, 1.34], [11.17, 3.88, 1.34], [8.9, 5.19, 1.3], [10.02, 5.84, 3.64], [7.76, 7.15, 3.62], [5.53, 5.85, 3.64], [12.27, 7.15, 3.63], [7.81, 1.94, 3.61], [5.53, 3.23, 3.65], [3.3, 1.93, 3.64], [10.04, 3.24, 3.63], [11.21, 3.86, 5.94], [8.87, 5.22, 5.92], [6.66, 3.9, 5.89], [4.39, 5.18, 5.92], [13.41, 7.82, 5.88], [6.68, 1.28, 5.88], [8.89, 7.82, 5.92], [2.18, 1.29, 5.96], [3.32, 0.34, 8.19], [10.11, 3.2, 8.16], [7.79, 1.98, 8.15], [5.43, 3.2, 8.18], [5.59, 5.86, 8.17], [12.29, 7.11, 8.1], [9.96, 5.92, 8.14], [2.07, 1.29, 10.46], [13.39, 7.76, 10.22], [6.74, 1.23, 10.44], [6.65, 3.87, 10.46], [4.36, 5.24, 10.5], [11.2, 3.87, 10.45], [8.93, 5.07, 10.2], [8.87, 7.63, 10.87]]}, "run_times": ["search for forms and paths on the learned potential PET-MAD (134 atoms): 1,606 s on 16 vCPUs (AMD EPYC).", "r²SCAN relaxations of forms, paths and saddles in the DFT code, 12 runs (134 atoms): 11 to 171 s each on one H100.", "force constants on the learned potential PET-MAD, from which DFT's optimiser starts, 5 runs (134 atoms): 27 to 180 s each on 8 vCPUs (AMD EPYC, Intel Xeon).", "search for forms and paths on the learned potential PET-MAD, 14 runs (80 to 134 atoms): 3 to 329 s each on 8 vCPUs (AMD EPYC, Intel Xeon).", "r²SCAN single point, with a search for lower electronic states, in the DFT code, 9 runs (134 to 432 atoms): 36 to 55 s each on one H100.", "PBEsol stresses of the perfect crystal, for its lattice, in the DFT code (3 atoms): 22 s on 16 vCPUs (AMD EPYC).", "PBEsol single point, with a search for lower electronic states, in the DFT code, 4 runs (134 to 432 atoms): 22 to 32 s each on one H100.", "RPBE stresses of the perfect crystal, for its lattice, in the DFT code (3 atoms): 25 s on 16 vCPUs (AMD EPYC).", "RPBE single point, with a search for lower electronic states, in the DFT code, 4 runs (134 to 432 atoms): 22 to 35 s each on one H100.", "r²SCAN single point, with a search for lower electronic states, in the DFT code (135 atoms): 47 s on one H200.", "PBEsol single point, with a search for lower electronic states, in the DFT code (135 atoms): 23 s on one H200.", "RPBE single point, with a search for lower electronic states, in the DFT code (135 atoms): 27 s on one H200.", "r²SCAN relaxations of forms, paths and saddles in the DFT code, 4 runs (80 atoms): 241 to 570 s each on 8 vCPUs (AMD EPYC 9755, Intel Xeon 6975P-C).", "r²SCAN single point, with a search for lower electronic states, in the DFT code, 8 runs (80 to 81 atoms): 243 to 502 s each on 8 vCPUs (AMD EPYC, AMD EPYC 9755, Intel Xeon, Intel Xeon 6975P-C).", "PBEsol single point, with a search for lower electronic states, in the DFT code, 5 runs (80 to 81 atoms): 89 to 221 s each on 8 vCPUs (AMD EPYC, AMD EPYC 9755).", "RPBE single point, with a search for lower electronic states, in the DFT code, 5 runs (80 to 81 atoms): 149 to 229 s each on 8 vCPUs (AMD EPYC, AMD EPYC 9755).", "r²SCAN relaxation (80 atoms): 43 s on 8 vCPUs (AMD EPYC).", "r²SCAN relaxation (431 atoms): 20 s on one H100."]}